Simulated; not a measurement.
{"formula": "Fr3Cu3Ta2S8", "space_group": "C2", "property": "orbital make-up of the electronic states", "method": {"name": "r²SCAN+rVV10, with Löwdin's projections of the states", "program": "our DFT code", "known_error": "In our tests on 61 crystals, our DFT code and VASP agreed within 0.05 eV on a centre and 1 point on a share nine times in ten, but another choice of orbitals often changes a share by 10 to 60% of itself, and typically moves a centre by 0.1 eV, or by 0.3 for an early metal's d and 0.7 for a metal's p."}, "notes": ["Our DFT code projects the states on free atoms' orbitals, made orthogonal by Löwdin's method, and our own script averages over energy, so counts and shares are approximate.", "A shell's centre is the mean energy of the middle 80% of its filled states, over all its element's atoms, and its marks are the means around their 10% and 90% points. Its count includes its share of the bonds, so a formally empty shell has one too.", "Energies are from the valence-band top, and states are counted down to −12 eV, or −17 for Ta 5d and S 3p. A shell may have gaps between its marks, so its centre is a mean and needn't be a level. Weight in a distant band can pull a mark far out, and the centre too.", "The shares of the highest filled and the lowest empty state are means over any states that are degenerate with them. Those within 0.3 eV can differ, since a flatter band nearby can outweigh that state.", "The rest of the states lies in shells that aren't named, such as most elements' outer s, or in no orbital, as between the atoms. Most metals' empty p shells aren't projected on, so their neighbours' counts and shares take in part of that weight.", "These states are calculated without spin–orbit coupling, which would split Ta 5d.", "The remaining notes are on the crystal's structure and ground state.", "Nearly all the compounds of Fr from which the hull is built are copies of like elements' compounds, so a missing competing phase is likelier than usual.", "r²SCAN+rVV10 puts Cu's and Ag's filled d levels too high, so such a compound's gap is typically 0.6 to 1.1 eV too narrow, and can close."], "structure": {"cell": {"a": 20.307, "b": 5.567, "c": 7.947, "beta": 99.66}, "sites": [["Fr", "2a", 0, 0, 0], ["Fr", "4c", 0.1692, 0.5259, 0.1988], ["Cu", "2b", 0, 0.2663, 0.5], ["Cu", "4c", 0.1252, 0.773, 0.678], ["Ta", "4c", 0.1294, 0.2734, 0.6837], ["S", "4c", 0.0412, 0.5088, 0.7354], ["S", "4c", 0.0908, 0.0363, 0.4493], ["S", "4c", 0.1641, 0.0224, 0.9072], ["S", "4c", 0.2131, 0.5231, 0.6416]], "relaxed_in": "r²SCAN+rVV10", "starting_structure": "a guess, made by putting other elements into another crystal's structure, with its cell estimated from like compounds, by learned potentials and a fit to DFT's volumes"}, "values": {"filled_shells": {"Cu 3d": {"electrons_per_atom": 9.7, "centre_eV": -1.86, "lower_mark_eV": -3.6, "upper_mark_eV": -0.5}, "Ta 5d": {"electrons_per_atom": 3.8, "centre_eV": null, "lower_mark_eV": null, "upper_mark_eV": -1.2}, "S 3p": {"electrons_per_atom": 4.8, "centre_eV": -2.77, "lower_mark_eV": -4.5, "upper_mark_eV": -0.6}}, "shares_within_0.3_eV_of_the_valence_band_top_percent": {"S 3p": 56, "Cu 3d": 40, "Ta 5d": 1, "the rest": 3}, "shares_within_0.3_eV_of_the_conduction_band_bottom_percent": {"Ta 5d": 50, "S 3p": 25, "Cu 3d": 4, "the rest": 22}, "shares_of_the_highest_filled_state_percent": {"S 3p": 58, "Cu 3d": 40, "the rest": 2}, "shares_of_the_lowest_empty_state_percent": {"Ta 5d": 44, "S 3p": 18, "Cu 3d": 1, "the rest": 37}}, "ground_state": {"method": "r²SCAN+rVV10", "program": "our DFT code", "energy_above_hull_meV_per_atom": 0, "magnetic_order": "none"}, "notes_on_the_results": {"notes": ["Part of Ta 5d lies far down, among the s bands, which pull its lower mark down to −9.4 eV, and can pull its centre too, which comes out at −3.39 eV, so neither is given as a value."]}, "run_times": {"this_property": ["Our DFT code, r²SCAN+rVV10 single point with density of states (16 atoms, 100 k-points, 847-point k-mesh for the density of states): 5.1 min on 16 vCPUs (Intel Xeon)."]}}